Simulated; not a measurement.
{"formula": "La5As2O10Cl", "space_group": "C2/m", "property": "orbital make-up of the electronic states", "method": {"name": "r²SCAN, with Löwdin's projections of the states", "program": "our DFT code", "known_error": "In our tests on 61 crystals, our DFT code and VASP agreed within 0.05 eV on a centre and 1 point on a share nine times in ten, but another choice of orbitals often changes a share by 10 to 60% of itself, and typically moves a centre by 0.1 eV, or by 0.3 for an early metal's d and 0.7 for a metal's p."}, "notes": ["Our DFT code projects the states on free atoms' orbitals, made orthogonal by Löwdin's method, and our own script averages over energy, so counts and shares are approximate.", "A shell's centre is the mean energy of the middle 80% of its filled states, over all its element's atoms, and its marks are the means around their 10% and 90% points. Its count includes its share of the bonds, so a formally empty shell has one too.", "What a shell has below the lowest energy that is counted, as in the 2s bands of N, O and F, is left out, so its count can be short.", "Energies are from the valence-band top, and states are counted down to −12 eV, or −17 for As 4s. A shell may have gaps between its marks, so its centre is a mean and needn't be a level. Weight in a distant band can pull a mark far out, and the centre too.", "The shares of the highest filled and the lowest empty state are means over any states that are degenerate with them. Those within 0.3 eV can differ, since a flatter band nearby can outweigh that state.", "The rest of the states lies in shells that aren't named, such as most elements' outer s, or in no orbital, as between the atoms. Most metals' empty p shells aren't projected on, so their neighbours' counts and shares take in part of that weight.", "The d shell of La is wide enough to take in part of the neighbours' states, so its weight in the filled states can be too high.", "The f shell of La is empty in the free atom, so its count is mixed in from other states, and its weight in the filled states depends much on the projection.", "r²SCAN puts the empty f levels of La too low, so their share of the lowest empty states can be too high.", "The remaining notes are on the crystal's structure and ground state.", "The gap in r²SCAN is typically 20 to 30% too narrow, by our tests."], "structure": {"cell": {"a": 12.773, "b": 5.76, "c": 9.264, "beta": 117.41}, "sites": [["La", "2a", 0, 0, 0], ["La", "4i", 0.2489, 0, 0.8649], ["La", "4i", 0.5014, 0, 0.2938], ["As", "4i", 0.2167, 0, 0.3879], ["O", "4i", 0.3541, 0, 0.3856], ["O", "8j", 0.1204, 0.2546, 0.917], ["O", "8j", 0.1423, 0.2319, 0.2487], ["Cl", "2c", 0, 0, 0.5]], "relaxed_in": "r²SCAN", "starting_structure": "a guess, made by putting other elements into another crystal's structure, and relaxing or resizing it with learned potentials"}, "values": {"filled_shells": {"La 5d": {"electrons_per_atom": 1.1, "centre_eV": -2.5, "lower_mark_eV": -4.4, "upper_mark_eV": -1.3}, "La 4f": {"electrons_per_atom": 0.2, "centre_eV": -1.6, "lower_mark_eV": -3.2, "upper_mark_eV": -0.7}, "As 4s": {"electrons_per_atom": 1.3, "centre_eV": -6.79, "lower_mark_eV": -9.5, "upper_mark_eV": -0.2}, "As 4p": {"electrons_per_atom": 1.8, "centre_eV": -3.67, "lower_mark_eV": -5.0, "upper_mark_eV": -0.2}, "O 2p": {"electrons_per_atom": 4.8, "centre_eV": -2.23, "lower_mark_eV": -4.6, "upper_mark_eV": -0.9}, "Cl 3p": {"electrons_per_atom": 5.5, "centre_eV": -2.22, "lower_mark_eV": -3.1, "upper_mark_eV": -1.2}}, "shares_within_0.3_eV_of_the_valence_band_top_percent": {"O 2p": 53, "As 4p": 18, "As 4s": 15, "Cl 3p": 5, "La 5d": 3, "La 4f": 2, "the rest": 4}, "shares_within_0.3_eV_of_the_conduction_band_bottom_percent": {"La 5d": 55, "La 4f": 20, "O 2p": 8, "As 4p": 8, "As 4s": 2, "the rest": 6}, "shares_of_the_highest_filled_state_percent": {"O 2p": 55, "As 4p": 15, "As 4s": 14, "Cl 3p": 7, "La 5d": 2, "La 4f": 2, "the rest": 4}, "shares_of_the_lowest_empty_state_percent": {"La 5d": 63, "La 4f": 14, "O 2p": 9, "As 4p": 6, "As 4s": 3, "the rest": 5}}, "ground_state": {"method": "r²SCAN", "program": "our DFT code", "energy_above_hull_meV_per_atom": 0, "magnetic_order": "none"}, "run_times": {"this_property": ["Our DFT code, r²SCAN single point with density of states (18 atoms, 5×5×5 k-mesh, 12×12×12 k-mesh for the density of states): 1.7 min on 16 vCPUs (Intel Xeon)."]}}